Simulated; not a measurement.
{"formula": "K2SrNb6F18", "space_group": "R-3", "property": "Bader charges", "method": {"name": "r²SCAN, with Bader's analysis of the density", "program": "our DFT code", "known_error": "In our tests on over 100 crystals, our DFT code's and VASP's mean charges of an element differed by 0.01 e in the median, and by about 0.3 e at most, in perchlorates, where our DFT code's match a calculation with all the electrons."}, "notes": ["Sites are numbered by element in the order of the structure's list, and are given only where an element's atoms differ by 0.05 e or more.", "A Bader charge is not an oxidation state: in a salt it's usually smaller, and in an alloy it also counts how the atoms share the space.", "Our own script averages the atoms' charges, and gives any maximum of the density on a bond between two like atoms of a non-metal or metalloid to those atoms.", "The remaining notes are on the crystal's structure and ground state.", "The gap of a halide in r²SCAN is typically 25 to 35% too narrow, by our tests."], "values": {"mean_charges_e": {"K": 0.93, "Sr": 1.74, "Nb": 1.67, "F": -0.76}, "charges_of_unlike_sites_e": {"F1": -0.75, "F2": -0.79, "F3": -0.73}, "mean_basin_volumes_Å3": {"K": 20.2, "Sr": 17.4, "Nb": 12.3, "F": 15.3}}, "structure": {"cell": {"a": 7.886, "c": 22.657}, "sites": [["K", "6c", 0, 0, 0.2781], ["Sr", "3a", 0, 0, 0], ["Nb", "18f", 0.0397, 0.2186, 0.5494], ["F", "18f", 0.0414, 0.2313, 0.392], ["F", "18f", 0.0459, 0.2711, 0.9383], ["F", "18f", 0.062, 0.2397, 0.1684]], "relaxed_in": "r²SCAN", "starting_structure": "a guess, made by putting other elements into another crystal's structure, and relaxing or resizing it with learned potentials"}, "ground_state": {"method": "r²SCAN", "program": "our DFT code", "energy_above_hull_meV_per_atom": 0, "magnetic_order": "none"}, "run_times": {"this_property": ["Our DFT code, r²SCAN single point with Bader charges (27 atoms, 100 k-points): 19 s on 16 vCPUs (Intel Xeon)."]}}